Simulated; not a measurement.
{"reaction": "BCl3 + GeH3 → BCl2 + GeH3Cl", "what": "Abstraction in the gas: GeH3 takes Cl from B.", "about": "One reaction of two uncharged molecules in the gas. The first is a precursor for atomic layer or chemical vapour deposition, a fragment of one or the product of its earlier exchanges, and the other a co-reactant, etchant, by-product or radical that it may meet. Such reactions run where doses overlap, and are only analogues of those on a surface. The reaction was listed by rule, so the same pair may react faster in another way, and its molecules may never have been made. Each is taken as a monomer, though some, such as BH3 and many of Al's, dimerise. Formulas show which atoms are joined, and no multiple bonds.", "method": {"program": "PySCF 2.15.1, in Gaussian basis sets with density fitting. Elements beyond Kr have scalar-relativistic core potentials, and lighter ones no relativity.", "search": "The learned potential OrbMol-v2 searched each molecule's shapes, conformers and spins. It sought the path from random guesses with the bonds half made, and by drawing the free molecules together, and followed each saddle down on both sides. Isomers of one complex are taken to interconvert freely.", "structures": "The lowest few forms of each molecule and the lowest path's saddles were relaxed in ωB97X-D3(BJ), in def2-TZVP with def2-SVP on C and H. So were that path's intermediates, and the reactants' complex and the deepest one where the potential binds them by over 34 kJ/mol, in one whole spin. That functional also gave the harmonic vibrations (by finite differences), the dipoles, the Mayer bond orders and the Hirshfeld charges, whose free atoms are spherical, spin-restricted Hartree–Fock ones.", "energies": "Single points on those structures in def2-TZVPD, with no counterpoise correction. ωB97M-V is the main method, and each molecule has the spin that is lowest in it. Open shells are unrestricted, and so is a singlet saddle, pair's complex or molecule with a partly filled d shell, where ωB97X-D3(BJ) finds that lower. Those states were tested for stability only in that functional, from which the others start. The d⁰ molecules of Cr, Ru and Os were tested too, unless a doubt says otherwise, but are taken as open shells only where all four functionals prefer that by 8 kJ/mol or more, since exact exchange favours it. Other singlet molecules are restricted and untested. r²SCAN has no exact exchange, and usually puts barriers too low. Spin–orbit coupling is left out, but for the levels of free O, OH and halogen atoms, which are from separate first-order PBE0 runs in our DFT code.", "CCSD(T)": "On restricted Hartree–Fock orbitals with a frozen core, in def2-TZVPP, plus MP2's change on going to def2-QZVPP. It isn't extrapolated to a complete basis. Transition metals' outer s and p shells, and the d shells of Ga to Br and In to I, are correlated in these valence bases with no counterpoise correction, which overbinds their saddles and complexes (by up to 26 kJ/mol, or 39%, in a few tests in MP2).", "thermal_terms": "Ideal gases at 1 bar, of rigid rotors with unscaled harmonic vibrations, each in one conformer. The entropy of modes under about 100 cm⁻¹ is damped by Grimme's formula. All the methods share these terms.", "rates": "Transition-state theory from the free reactants over each saddle, with Eckart's tunnelling. That is in series with their meeting, as hard spheres 5 Å across, and with the products' parting, by detailed balance with such a meeting (or for a single product, with its falling apart at kT/h). They're forward rates, in the limit of high pressure, with any complex in a steady state. An error of 10 kJ/mol changes one eightfold at 300 °C. The shared entropies' error can be tenfold too, and isn't in the spread."}, "known_errors": ["Against measurements on small molecules, ωB97M-V missed three of our five marks. Its reaction enthalpies are off by 7 kJ/mol on average (8%) in 27 cases with no transition metal, which passed, and by 20 (24%) in 14 with one, which missed. Its 16 rates of abstraction are off threefold on average, which passed. Its 12 other rates are off twentyfold, and their changes between like cases by 106%, which missed. The worst are its only two of transition metals: Ti(NMe2)4 with NH3 is ten million times too slow, for no known reason, and Fe(CO)4 with H2, which changes spin, 20,000 times too fast. Its 20 activation energies are off by 7 kJ/mol (42%), which missed. In that order CCSD(T), which lacks that Ti case, is off by 6%, 16%, elevenfold, eightfold and 21%. Four more cases have no calculated rate. Nearly all the rates are of silanes and germanes, and none is of Mo, W, Ru, Rh or Ir, nor of an exchange between centres, a silylation, an addition to an oxo or a transfer of O.", "In 47 random cases with a rate, most of them small, a separate search from other random starts gave one over ten times higher in 1 (2%), by 300,000 times, and over ten times lower in 2.", "DFT refines only the potential's lowest saddle for a stage, unless that fails. "], "molecules": {"BCl3": {"spin": "singlet", "reacting_bonds": ["B–Cl 1.74 Å, order 1.33"], "charges_e": ["B +0.16"], "dipole_D": 0.0, "symmetry_number": 6}, "GeH3": {"spin": "doublet", "dipole_D": 0.02, "symmetry_number": 3}, "BCl2": {"spin": "doublet", "dipole_D": 0.28, "symmetry_number": 2}, "GeH3Cl": {"spin": "singlet", "reacting_bonds": ["Ge–Cl 2.15 Å, order 1.01"], "charges_e": ["Ge +0.33"], "dipole_D": 2.04, "symmetry_number": 3}}, "reaction_enthalpy_at_298_K_kJ_mol": {"ωB97M-V": 96.9, "PW6B95-D3(BJ)": 84.9, "PBE0-D3(BJ)": 85.3, "r²SCAN-D4": 80.8, "CCSD(T)": 85.4, "range": "16.1 kJ/mol, 19% of their mean size", "signs": "agree"}, "of_which_zero_point_kJ_mol": 3.4, "reaction_entropy_at_298_K_J_mol_K": 14.8, "ωB97M-V_reaction_free_energy_at_1_bar_kJ_mol": {"100 °C": 91.4, "200 °C": 90.0, "300 °C": 88.7, "400 °C": 87.4}, "paths": [{"whole_spin": "doublet", "tries": 240, "path": "The lowest found. A lower one may exist.", "stages": [{"saddle_between": "the reactants' complex and the products' complex, by descents in DFT", "imaginary_mode_cm-1": "198i", "enthalpy_over_the_free_reactants_at_298_K_kJ_mol": {"ωB97M-V": 99.2, "PW6B95-D3(BJ)": 82.9, "PBE0-D3(BJ)": 76.4, "r²SCAN-D4": 73.9, "CCSD(T)": 92.6, "range": "25.3 kJ/mol, 30% of their mean size", "signs": "agree"}, "of_which_zero_point_kJ_mol": 6.4, "entropy_at_298_K_J_mol_K": -140.1, "parting": ["B–Cl 2.30 Å, order 0.44"], "forming": ["Ge–Cl 2.23 Å, order 0.78"], "other_bonds_between_the_two": ["B–Ge 2.66 Å, order 0.28"], "charge_on_the_first_reactants_atoms_e": -0.18, "spin_on_them": 0.82, "structure_Å": "Cl 0.00 0.00 0.00; B 1.52 -0.85 0.11; Cl 3.03 -0.21 -0.47; Cl 1.22 -2.89 -0.90; Ge 1.54 -3.24 1.28; H 1.43 -4.78 1.28; H 2.95 -2.82 1.67; H 0.38 -2.64 2.07"}]}], "rates": {"°C": [100, 200, 300, 400], "log10_rate_constant_cm3_per_molecule_and_s": {"ωB97M-V": [-27.7, -24.6, -22.6, -21.2], "PW6B95-D3(BJ)": [-25.4, -22.8, -21.1, -19.9], "PBE0-D3(BJ)": [-24.5, -22.1, -20.5, -19.4], "r²SCAN-D4": [-24.1, -21.8, -20.3, -19.2], "CCSD(T)": [-26.8, -23.9, -22.0, -20.6], "range": [3.6, 2.8, 2.3, 2.0]}, "ωB97M-V_log10_chance_per_collision": [-18.2, -15.2, -13.2, -11.8], "ωB97M-V_limited_at_300_°C_by": "a saddle", "ωB97M-V_tunnelling_factor_at_the_highest_saddle": [1.0, 1.0, 1.0, 1.0]}, "run_times": ["search over shapes, conformers and spins, with the learned potential OrbMol-v2, 4 runs (3 to 5 atoms): 10 to 12 s each on 4 vCPUs (AMD EPYC, Intel Xeon).", "ωB97X-D3(BJ) relaxations and vibrations, and single points in four functionals, in PySCF, 4 runs (3 to 5 atoms): 32 to 82 s each on 4 vCPUs (AMD EPYC).", "search for a reaction's path, with the learned potential OrbMol-v2, 2 runs (8 atoms): 124 to 209 s each on 16 vCPUs (AMD EPYC).", "ωB97X-D3(BJ) saddle search and vibrations, and single points in four functionals, in PySCF (8 atoms): 1,094 s on 8 vCPUs (AMD EPYC).", "CCSD(T) in a triple-zeta basis, and MP2 in that and a quadruple-zeta one, in PySCF (8 atoms): 1,694 s on 16 vCPUs (AMD EPYC).", "CCSD(T) in a triple-zeta basis, and MP2 in that and a quadruple-zeta one, in PySCF, 4 runs (3 to 5 atoms): 41 to 81 s each on 4 vCPUs (AMD EPYC)."]}